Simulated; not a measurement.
{"subject": "Diffusion of B along the Σ5 (210)[001] symmetric tilt boundary of Rh (fcc)", "series": ["Solutes and the host's own atoms diffusing along the Σ5 (210)[001] symmetric tilt boundary of Rh (fcc), in which the moving element changes", "Diffusion of B along grain boundaries of Rh (fcc), in which the boundary changes", "Diffusion of B along the Σ5 (210)[001] symmetric tilt boundary of metals, in which the host changes"], "method": "Plane-wave PAW r²SCAN, at a cutoff of 450 eV, with no spin–orbit coupling, zero-point energy, tunnelling or entropy. The periodic cell has 150 sites and one defect, 8.5 Å from its images. Its size is fixed, as are the atoms at its second boundary, 13.1 Å away. The perfect crystal's cell has 108 sites, and meshes that are about as dense. A learned potential proposed the defect's forms and the hops between them, some of several atoms at once, within about 4.5 Å of the boundary. An optimiser of ours then relaxed on r²SCAN's forces the forms that might be lowest, and the forms and saddles of the lowest routes, aiming at 0.03 eV/Å, on 5 k-points and with a Gaussian smearing of 0.25 eV. Those runs had no spin. Hops in which atoms pass from site to site in a ring round the cell were left out. Each relaxed hop was traced from end to end, in steps that move no atom by more than about 1 Å, so a short one may have no points but its ends and its top. No frequencies were calculated. Each energy is a single point on 25 k-points, with a search for lower electronic states, extrapolated from a smearing of 0.15 eV. There the program solves a few k-points and interpolates to the rest, and the search's trials take a coarser mesh. The other methods are such single points on r²SCAN's deciding structures, on 25 k-points, scaled to their own volume of Rh: PBEsol (360 eV, lengths × 0.9943) and RPBE (360 eV, lengths × 1.0142). Lengths, charges and moments are r²SCAN's. A route is a chain of hops that carries B on without end, at least partly along the named direction, and its migration barrier is its highest point over that defect's lowest form. Each activation energy counts from the lowest state in its own cell, so where the boundary binds the mover it can have a higher one than the crystal and still carry more. An activation energy adds the cost of forming that defect from the lowest state of B in the same cell, with the host's atoms taken from or given to the perfect crystal. B was made to travel only as an interstitial.", "known_errors": "In random cases without a gap, a second search, twice as hard and on another potential, changed the easiest direction's value by 0.03 eV on average (2% of the mean value), and by over 0.1 eV in 4 of 32, and the other direction's by 0.02 eV on average (1% of the mean value), and by over 0.1 eV in 3 of 32. In tests, mostly of metals' grain boundaries, a new search in a cell of about twice the area changed the easiest direction's value by 0.15 eV on average (8% of the mean value), and by over 0.1 eV in 7 of 12, and the other direction's by 0.13 eV on average (6% of the mean value), and by over 0.1 eV in 3 of 11. One ordered boundary or interface at 0 K isn't a real one, which is more disordered and has many routes.", "lab_check": "This sort missed its lab check, of activation energies in metals. Differences between guests in one metal were off by 0.41 eV, or 148% of their measured size. Differences between metals' self-diffusion were off by 0.50 eV, or 54% of their measured size. Most guests' measurements are of the triple product, which includes segregation, and were compared with the route's top over the guest in the perfect crystal. The median of three of our higher-energy boundaries stood for a polycrystal. Each was taken in its easiest direction, though a real polycrystal needs the harder ones too.", "clean_boundary": {"method": "r²SCAN", "crystal": "fcc", "sigma": 5, "disorientation_deg": 36.87, "energy_J_m2": 1.457, "excess_volume_A": 0.38, "work_of_separation_J_m2": 4.15, "roomiest_hole_radius_A": 2.2, "roomiest_hole_radius_in_the_bulk_A": 1.9, "repeat_in_coincidence_cells": 1, "found_by": "A search of 1,798 trials on interatomic potentials, ranked by the learned PET-MAD, varied the grains' slide, the boundary's number of atoms and its repeat, at the crystal's composition. r²SCAN relaxed the lowest candidates, and this is the lowest of those that ended soundly, or the simplest that ties with it."}, "in_the_perfect_crystal": [{"defect": "B on a site", "searched": {"PET-MAD": {"starts": 5, "forms": 1}, "r²SCAN": {"forms": 1}}, "forms": [{"form": "A", "B": {"neighbours_A": {"Rh": [2.03, 2.03, 2.03, 2.03]}, "next_atom_beyond_those_A": 2.49, "Voronoi_volume_A3": 12.1, "from_the_nearest_Rh_site_A": 1.3, "Bader_charge_e": 0.33}, "over_the_lowest_form_eV": {"r²SCAN": 0.0}}], "lowest_form_over_the_lowest_state_of_B_here_eV": {"r²SCAN": 1.23, "PBEsol": 1.35, "RPBE": 1.25}}, {"defect": "B as an interstitial", "searched": {"PET-MAD": {"starts": 23, "forms": 2, "paths": 8}, "r²SCAN": {"forms": 2, "paths": 1, "further_tops_looked_at": 4}}, "forms": [{"form": "A", "B": {"neighbours_A": {"Rh": [2.03, 2.03, 2.03, 2.03, 2.03, 2.03]}, "next_atom_beyond_those_A": 3.32, "Voronoi_volume_A3": 8.3, "Bader_charge_e": 0.31}, "over_the_lowest_form_eV": {"r²SCAN": 0.0}}], "lowest_form_over_the_lowest_state_of_B_here_eV": {"r²SCAN": 0.0, "PBEsol": 0.0, "RPBE": 0.0}, "main_hops": [{"hop": 1, "between_forms": ["A", "A"], "atoms_that_move_A": [["B", 2.69]], "B_at_the_top": {"neighbours_A": {"Rh": [1.88, 1.88, 1.88, 1.98]}, "next_atom_beyond_those_A": 2.97, "Voronoi_volume_A3": 10.0, "Bader_charge_e": 0.87}, "top_over_its_two_ends_eV": {"r²SCAN": [2.17, 2.17]}, "top_over_the_lowest_form_eV": {"r²SCAN": 2.17}}], "lowest_route_in_any_direction": {"hops_in_a_repeat": 1, "repeat_A": 2.69, "highest_hop": 1, "migration_barrier_eV": {"r²SCAN": 2.17, "PBEsol": 2.31, "RPBE": 2.04}}}], "at_the_boundary": [{"defect": "B on a site", "searched": {"PET-MAD": {"starts": 27, "forms": 11}, "r²SCAN": {"forms": 2}}, "forms": [{"form": "A", "B": {"height_A": 1.51, "neighbours_A": {"Rh": [2.07, 2.21, 2.22, 2.24, 2.26]}, "next_atom_beyond_those_A": 2.67, "Voronoi_volume_A3": 11.2, "from_the_nearest_Rh_site_A": 0.43, "Bader_charge_e": 0.19}, "over_the_lowest_form_eV": {"r²SCAN": 0.0}}, {"form": "B", "B": {"height_A": 1.6, "neighbours_A": {"Rh": [2.07, 2.21, 2.21, 2.23, 2.25]}, "next_atom_beyond_those_A": 2.69, "Voronoi_volume_A3": 11.2, "from_the_nearest_Rh_site_A": 0.46, "Bader_charge_e": 0.2}, "over_the_lowest_form_eV": {"r²SCAN": 0.04}}], "lowest_form_over_the_lowest_state_of_B_here_eV": {"r²SCAN": 1.12, "PBEsol": 1.02, "RPBE": 1.07}}, {"defect": "B as an interstitial", "searched": {"PET-MAD": {"starts": 71, "forms": 26, "paths": 565}, "r²SCAN": {"forms": 10, "paths": 15, "further_tops_looked_at": 23}}, "forms": [{"form": "A", "B": {"height_A": 0.04, "neighbours_A": {"Rh": [2.05, 2.05, 2.08, 2.08, 2.18, 2.19]}, "next_atom_beyond_those_A": 3.36, "Voronoi_volume_A3": 10.0, "Bader_charge_e": 0.25}, "over_the_lowest_form_eV": {"r²SCAN": 0.0}}, {"form": "B", "B": {"height_A": 0.05, "neighbours_A": {"Rh": [2.12, 2.13, 2.18, 2.33, 2.33, 2.36, 2.36]}, "next_atom_beyond_those_A": 2.78, "Voronoi_volume_A3": 10.2, "Bader_charge_e": 0.15}, "over_the_lowest_form_eV": {"r²SCAN": 0.13}}, {"form": "C", "B": {"height_A": 0.03, "neighbours_A": {"Rh": [2.13, 2.13, 2.17, 2.17, 2.19, 2.19]}, "next_atom_beyond_those_A": 3.32, "Voronoi_volume_A3": 11.2, "Bader_charge_e": 0.21}, "host_atoms_well_off_their_sites": 2, "over_the_lowest_form_eV": {"r²SCAN": 1.07}}, {"form": "D", "B": {"height_A": 1.7, "neighbours_A": {"Rh": [2.14, 2.14, 2.16, 2.2, 2.23, 2.23]}, "next_atom_beyond_those_A": 2.85, "Voronoi_volume_A3": 10.5, "Bader_charge_e": 0.17}, "host_atoms_well_off_their_sites": 2, "over_the_lowest_form_eV": {"r²SCAN": 1.45}}, {"form": "E", "B": {"height_A": 0.03, "neighbours_A": {"Rh": [2.06, 2.1, 2.12, 2.13, 2.16, 2.28]}, "next_atom_beyond_those_A": 3.33, "Voronoi_volume_A3": 11.0, "Bader_charge_e": 0.23}, "host_atoms_well_off_their_sites": 1, "over_the_lowest_form_eV": {"r²SCAN": 1.61}}, {"form": "F", "B": {"height_A": 0.97, "neighbours_A": {"Rh": [2.07, 2.1, 2.14, 2.18, 2.26]}, "next_atom_beyond_those_A": 2.7, "Voronoi_volume_A3": 11.5, "Bader_charge_e": 0.23}, "host_atoms_well_off_their_sites": 1, "over_the_lowest_form_eV": {"r²SCAN": 1.82}}], "lowest_form_over_the_lowest_state_of_B_here_eV": {"r²SCAN": 0.0, "PBEsol": 0.0, "RPBE": 0.0}, "main_hops": [{"hop": 1, "between_forms": ["B", "B"], "atoms_that_move_A": [["B", 3.8]], "B_at_the_top": {"height_A": 0.1, "neighbours_A": {"Rh": [1.88, 1.95, 2.0]}, "next_atom_beyond_those_A": 2.49, "Voronoi_volume_A3": 11.3, "Bader_charge_e": 0.58}, "top_over_its_two_ends_eV": {"r²SCAN": [1.27, 1.27]}, "top_over_the_lowest_form_eV": {"r²SCAN": 1.41}}, {"hop": 2, "between_forms": ["C", "E"], "atoms_that_move_A": [["Rh", 1.52]], "Rh_at_the_top": {"height_A": 0.93, "neighbours_A": {"B": [2.15], "Rh": [2.38, 2.45, 2.54, 2.59, 2.7, 2.83, 2.83]}, "next_atom_beyond_those_A": 3.14, "Voronoi_volume_A3": 14.5, "Bader_charge_e": -0.02}, "top_over_its_two_ends_eV": {"r²SCAN": [0.72, 0.18]}, "top_over_the_lowest_form_eV": {"r²SCAN": 1.79}}, {"hop": 3, "between_forms": ["D", "C"], "atoms_that_move_A": [["B", 2.05]], "B_at_the_top": {"height_A": 0.97, "neighbours_A": {"Rh": [1.98, 2.07, 2.07, 2.39, 2.41, 2.53, 2.55]}, "next_atom_beyond_those_A": 3.11, "Voronoi_volume_A3": 11.2, "Bader_charge_e": 0.27}, "top_over_its_two_ends_eV": {"r²SCAN": [0.35, 0.73]}, "top_over_the_lowest_form_eV": {"r²SCAN": 1.8}}, {"hop": 4, "between_forms": ["F", "B"], "atoms_that_move_A": [["B", 2.05], ["Rh", 1.51]], "B_at_the_top": {"height_A": 0.97, "neighbours_A": {"Rh": [2.07, 2.1, 2.14, 2.18, 2.26]}, "next_atom_beyond_those_A": 2.7, "Voronoi_volume_A3": 11.5, "Bader_charge_e": 0.23}, "top": "Its higher end, as no barrier was found between the two.", "top_over_its_two_ends_eV": {"r²SCAN": [0.0, 1.69]}, "top_over_the_lowest_form_eV": {"r²SCAN": 1.82}}, {"hop": 5, "between_forms": ["F", "D"], "atoms_that_move_A": [["Rh", 1.46], ["B", 0.91]], "B_at_the_top": {"height_A": 1.19, "neighbours_A": {"Rh": [2.08, 2.12, 2.16, 2.23, 2.42, 2.43]}, "next_atom_beyond_those_A": 2.68, "Voronoi_volume_A3": 11.2, "Bader_charge_e": 0.18}, "top_over_its_two_ends_eV": {"r²SCAN": [0.13, 0.5]}, "top_over_the_lowest_form_eV": {"r²SCAN": 1.95}}], "lowest_route_along_[001]": {"hops_in_a_repeat": 1, "repeat_A": {"[001]": 3.8, "[1-20]": 0.0}, "highest_hop": 1, "migration_barrier_eV": {"r²SCAN": 1.41, "PBEsol": 1.46, "RPBE": 1.32}}, "lowest_route_along_[1-20]": {"hops_in_a_repeat": 6, "repeat_A": {"[001]": 1.9, "[1-20]": 4.25}, "highest_hop": 5, "migration_barrier_eV": {"r²SCAN": 1.95, "PBEsol": 1.96, "RPBE": 1.83}}}], "result": {"in the perfect crystal": {"carried_in_r²SCAN_by": "B as an interstitial", "activation_energy_eV": {"r²SCAN": 2.17, "PBEsol": 2.31, "RPBE": 2.04}}, "along [001]": {"carried_in_r²SCAN_by": "B as an interstitial", "activation_energy_eV": {"r²SCAN": 1.41, "PBEsol": 1.46, "RPBE": 1.32}}, "along [1-20]": {"carried_in_r²SCAN_by": "B as an interstitial", "activation_energy_eV": {"r²SCAN": 1.95, "PBEsol": 1.96, "RPBE": 1.83}}, "segregation_energy_eV_negative_if_bound": {"r²SCAN": -1.2, "PBEsol": -1.27, "RPBE": -1.04}, "easiest_top_over_the_lowest_state_in_the_perfect_crystal_eV": {"r²SCAN": 0.21, "PBEsol": 0.19, "RPBE": 0.28}, "easiest_direction_less_the_perfect_crystal_eV": {"r²SCAN": -0.76, "PBEsol": -0.84, "RPBE": -0.73}, "agreement": "The methods agree on the sign. In r²SCAN, PBEsol and RPBE the activation energy is lower along the boundary. They span 0.11 eV, or 13% of the largest.", "with_the_segregation_energy_counted": {"about": "That difference plus the segregation energy is the change in the activation energy of the flux of B, while it's dilute and in equilibrium with the perfect crystal. A strongly bound one soon fills its sites, and then gains less.", "easiest_direction_less_the_perfect_crystal_eV": {"r²SCAN": -1.95, "PBEsol": -2.12, "RPBE": -1.76}, "agreement": "The methods agree on the sign. In r²SCAN, PBEsol and RPBE that flux has a lower activation energy along the boundary. They span 0.36 eV, or 17% of the largest."}, "log10_rates": {"about": "The common logarithm of (kT/h) exp(−E/kT), per second, with that activation energy as E. The prefactor is assumed, and entropies and correlation are left out, so it may be off by a few powers of ten.", "at_100_C": {"easiest direction": {"r²SCAN": -6.2, "PBEsol": -6.8, "RPBE": -4.9, "spread": 1.9}, "perfect crystal": {"r²SCAN": -16.4, "PBEsol": -18.3, "RPBE": -14.7, "spread": 3.6}}, "at_400_C": {"easiest direction": {"r²SCAN": 2.6, "PBEsol": 2.2, "RPBE": 3.3, "spread": 1.1}, "perfect crystal": {"r²SCAN": -3.1, "PBEsol": -4.1, "RPBE": -2.1, "spread": 2.0}}}}, "structures": {"of": "B as an interstitial, at the boundary, relaxed in r²SCAN", "cell_A": [[9.5016, -4.2492, 0.0], [0.0, 8.4984, 0.0], [0.0, 0.0, 26.248]], "boundary_at_z_A": 13.12, "symbols": "Rh Rh Rh Rh Rh Rh Rh Rh Rh Rh Rh Rh Rh Rh Rh Rh Rh Rh Rh Rh Rh Rh Rh Rh Rh Rh Rh Rh Rh Rh Rh Rh Rh Rh Rh Rh Rh Rh Rh Rh Rh Rh Rh Rh Rh Rh Rh Rh Rh Rh Rh Rh Rh Rh Rh Rh Rh Rh Rh Rh Rh Rh Rh Rh Rh Rh Rh Rh Rh Rh Rh Rh Rh Rh Rh Rh Rh Rh Rh Rh Rh Rh Rh Rh Rh Rh Rh Rh Rh Rh Rh Rh Rh Rh Rh Rh Rh Rh Rh Rh Rh Rh Rh Rh Rh Rh Rh Rh Rh Rh Rh Rh Rh Rh Rh Rh Rh Rh Rh Rh Rh Rh Rh Rh Rh Rh Rh Rh Rh Rh Rh Rh Rh Rh Rh Rh Rh Rh Rh Rh Rh Rh Rh Rh Rh Rh Rh Rh Rh Rh B", "lowest_form_A": [[0.95, 2.61, 1.15], [2.85, 0.88, 1.79], [2.85, 0.83, 24.38], [0.95, 2.54, 25.02], [0.95, 0.02, 26.21], [4.75, 2.61, 1.15], [6.65, 0.88, 1.79], [6.65, 0.83, 24.38], [4.75, 2.54, 25.02], [4.75, 0.02, 26.21], [2.85, 6.86, 1.15], [4.75, 5.13, 1.79], [4.75, 5.08, 24.38], [2.85, 6.79, 25.02], [2.85, 4.27, 26.21], [8.55, 2.61, 1.15], [10.45, 0.88, 1.79], [10.45, 0.83, 24.38], [8.55, 2.54, 25.02], [8.55, 0.02, 26.21], [6.65, 6.86, 1.15], [8.55, 5.13, 1.79], [8.55, 5.08, 24.38], [6.65, 6.79, 25.02], [6.65, 4.27, 26.21], [-0.95, 3.43, 2.69], [0.95, 1.71, 3.57], [2.85, 0.02, 4.37], [-0.95, 2.56, 5.24], [0.95, 0.87, 6.11], [0.95, 3.43, 6.9], [2.85, 1.73, 7.78], [0.95, 0.03, 8.65], [0.95, 2.59, 9.45], [2.85, 0.86, 10.33], [-0.95, 3.37, 11.16], [0.97, 1.67, 11.9], [1.1, 4.21, 13.08], [0.97, 1.64, 14.27], [-0.95, 3.34, 15.0], [2.85, 0.83, 15.84], [0.95, 2.55, 16.71], [-0.95, 4.25, 17.54], [2.85, 1.69, 18.39], [0.95, 3.38, 19.26], [0.95, 0.82, 20.05], [-0.95, 2.52, 20.93], [0.95, 4.22, 21.8], [0.95, 1.65, 22.59], [-0.95, 3.38, 23.48], [2.85, 3.43, 2.69], [4.75, 1.71, 3.57], [6.65, 0.02, 4.37], [2.85, 2.56, 5.24], [4.75, 0.87, 6.11], [4.75, 3.43, 6.9], [6.65, 1.73, 7.77], [4.75, 0.02, 8.64], [4.75, 2.59, 9.44], [6.64, 0.88, 10.31], [2.86, 3.4, 11.22], [4.74, 1.69, 11.89], [4.74, 4.21, 13.09], [4.74, 1.66, 14.28], [2.86, 3.38, 14.95], [6.64, 0.84, 15.86], [4.75, 2.55, 16.72], [2.85, 4.24, 17.52], [6.65, 1.69, 18.39], [4.75, 3.38, 19.26], [4.75, 0.82, 20.05], [2.85, 2.52, 20.93], [4.75, 4.22, 21.8], [4.75, 1.65, 22.59], [2.85, 3.38, 23.48], [0.95, 7.68, 2.68], [2.85, 5.96, 3.57], [4.75, 4.27, 4.37], [0.95, 6.82, 5.23], [2.85, 5.12, 6.11], [2.85, 7.68, 6.9], [4.75, 5.98, 7.78], [2.85, 4.27, 8.64], [2.85, 6.84, 9.44], [4.75, 5.11, 10.33], [0.96, 7.65, 11.23], [2.86, 5.94, 11.89], [2.86, 8.46, 13.09], [2.86, 5.91, 14.28], [0.96, 7.63, 14.93], [4.75, 5.08, 15.84], [2.85, 6.8, 16.72], [0.95, 8.49, 17.52], [4.75, 5.94, 18.39], [2.85, 7.63, 19.26], [2.85, 5.07, 20.05], [0.95, 6.77, 20.93], [2.85, 8.47, 21.8], [2.85, 5.9, 22.59], [0.95, 7.63, 23.48], [6.65, 3.43, 2.69], [8.55, 1.71, 3.57], [10.45, 0.02, 4.37], [6.65, 2.57, 5.23], [8.55, 0.87, 6.1], [8.55, 3.43, 6.89], [10.45, 1.73, 7.77], [8.55, 0.04, 8.63], [8.55, 2.59, 9.43], [10.46, 0.88, 10.31], [6.64, 3.4, 11.24], [8.55, 1.74, 11.88], [8.55, 4.22, 13.09], [8.55, 1.72, 14.29], [6.64, 3.38, 14.93], [10.46, 0.84, 15.86], [8.55, 2.55, 16.74], [6.65, 4.24, 17.52], [10.45, 1.69, 18.4], [8.55, 3.39, 19.27], [8.55, 0.82, 20.06], [6.65, 2.52, 20.93], [8.55, 4.22, 21.8], [8.55, 1.65, 22.59], [6.65, 3.38, 23.48], [4.75, 7.68, 2.69], [6.65, 5.96, 3.57], [8.55, 4.27, 4.37], [4.75, 6.81, 5.24], [6.65, 5.12, 6.11], [6.65, 7.68, 6.9], [8.55, 5.98, 7.78], [6.65, 4.28, 8.65], [6.65, 6.84, 9.45], [8.55, 5.1, 10.35], [4.74, 7.65, 11.22], [6.63, 5.92, 11.9], [6.51, 8.46, 13.08], [6.63, 5.88, 14.27], [4.75, 7.62, 14.95], [8.55, 5.07, 15.82], [6.65, 6.8, 16.71], [4.75, 8.48, 17.52], [8.55, 5.94, 18.38], [6.65, 7.63, 19.26], [6.65, 5.07, 20.05], [4.75, 6.77, 20.93], [6.65, 8.47, 21.8], [6.65, 5.9, 22.59], [4.75, 7.63, 23.48], [-0.95, 4.16, 13.08]], "top_of_the_easiest_route_A": [[0.95, 2.61, 1.15], [2.85, 0.88, 1.79], [2.85, 0.83, 24.38], [0.95, 2.54, 25.02], [0.95, 0.02, 26.21], [4.75, 2.61, 1.15], [6.65, 0.88, 1.79], [6.65, 0.83, 24.38], [4.75, 2.54, 25.02], [4.75, 0.02, 26.21], [2.85, 6.86, 1.15], [4.75, 5.13, 1.79], [4.75, 5.08, 24.38], [2.85, 6.79, 25.02], [2.85, 4.27, 26.21], [8.55, 2.61, 1.15], [10.45, 0.88, 1.79], [10.45, 0.83, 24.38], [8.55, 2.54, 25.02], [8.55, 0.02, 26.21], [6.65, 6.86, 1.15], [8.55, 5.13, 1.79], [8.55, 5.08, 24.38], [6.65, 6.79, 25.02], [6.65, 4.27, 26.21], [-0.95, 3.43, 2.69], [0.95, 1.71, 3.58], [2.85, 0.03, 4.37], [-0.95, 2.58, 5.24], [0.95, 0.88, 6.12], [0.95, 3.45, 6.9], [2.86, 1.75, 7.79], [0.94, 0.05, 8.66], [0.96, 2.62, 9.43], [2.85, 0.9, 10.32], [-0.95, 3.37, 11.26], [1.05, 1.77, 11.87], [0.98, 4.22, 13.09], [1.04, 1.69, 14.3], [-0.95, 3.25, 14.92], [2.84, 0.81, 15.84], [0.96, 2.54, 16.73], [-0.95, 4.21, 17.51], [2.86, 1.67, 18.38], [0.95, 3.37, 19.27], [0.95, 0.81, 20.04], [-0.95, 2.51, 20.93], [0.95, 4.21, 21.8], [0.95, 1.64, 22.59], [-0.95, 3.37, 23.48], [2.85, 3.44, 2.69], [4.75, 1.71, 3.57], [6.65, 0.03, 4.37], [2.85, 2.58, 5.24], [4.75, 0.88, 6.12], [4.76, 3.45, 6.91], [6.65, 1.75, 7.79], [4.74, 0.05, 8.64], [4.77, 2.62, 9.46], [6.63, 0.88, 10.34], [2.88, 3.46, 11.23], [4.74, 1.72, 11.9], [4.73, 4.25, 13.09], [4.75, 1.64, 14.28], [2.88, 3.38, 14.94], [6.63, 0.79, 15.85], [4.76, 2.54, 16.71], [2.86, 4.22, 17.52], [6.65, 1.67, 18.38], [4.76, 3.37, 19.26], [4.75, 0.81, 20.05], [2.85, 2.51, 20.93], [4.75, 4.21, 21.79], [4.75, 1.65, 22.59], [2.85, 3.38, 23.48], [0.95, 7.68, 2.69], [2.85, 5.96, 3.57], [4.75, 4.28, 4.37], [0.95, 6.83, 5.24], [2.85, 5.13, 6.12], [2.84, 7.7, 6.91], [4.74, 6.0, 7.78], [2.86, 4.3, 8.64], [2.84, 6.87, 9.46], [4.75, 5.14, 10.32], [0.93, 7.69, 11.29], [2.86, 5.97, 11.9], [2.88, 8.5, 13.09], [2.85, 5.89, 14.28], [0.91, 7.61, 14.84], [4.76, 5.06, 15.84], [2.84, 6.78, 16.71], [0.94, 8.46, 17.5], [4.75, 5.92, 18.38], [2.84, 7.62, 19.26], [2.85, 5.06, 20.05], [0.95, 6.76, 20.93], [2.85, 8.46, 21.79], [2.85, 5.9, 22.59], [0.95, 7.62, 23.48], [6.65, 3.43, 2.69], [8.55, 1.71, 3.58], [10.45, 0.03, 4.37], [6.65, 2.58, 5.24], [8.55, 0.88, 6.12], [8.55, 3.45, 6.91], [10.45, 1.75, 7.79], [8.55, 0.04, 8.66], [8.55, 2.62, 9.46], [10.47, 0.88, 10.34], [6.67, 3.44, 11.29], [8.55, 1.63, 11.83], [8.55, 4.93, 13.04], [8.55, 1.48, 14.37], [6.69, 3.36, 14.84], [10.48, 0.79, 15.85], [8.55, 2.54, 16.72], [6.66, 4.21, 17.5], [10.45, 1.67, 18.38], [8.55, 3.37, 19.26], [8.55, 0.81, 20.05], [6.65, 2.51, 20.93], [8.55, 4.21, 21.79], [8.55, 1.65, 22.59], [6.65, 3.38, 23.48], [4.75, 7.68, 2.69], [6.65, 5.96, 3.58], [8.55, 4.28, 4.37], [4.75, 6.83, 5.24], [6.65, 5.13, 6.12], [6.65, 7.7, 6.9], [8.55, 6.0, 7.78], [6.66, 4.3, 8.66], [6.65, 6.87, 9.43], [8.55, 5.15, 10.33], [4.72, 7.71, 11.23], [6.55, 6.02, 11.87], [6.62, 8.47, 13.09], [6.56, 5.94, 14.3], [4.72, 7.63, 14.93], [8.55, 5.06, 15.83], [6.64, 6.78, 16.73], [4.74, 8.46, 17.52], [8.55, 5.92, 18.38], [6.65, 7.62, 19.27], [6.65, 5.06, 20.04], [4.75, 6.76, 20.93], [6.65, 8.46, 21.8], [6.65, 5.9, 22.59], [4.75, 7.62, 23.48], [-0.95, 7.31, 13.22]]}, "run_times": ["search for forms and paths on the learned potential PET-MAD, 21 runs (108 to 151 atoms): 2 to 2,876 s each on 8 vCPUs (AMD EPYC, Intel Xeon).", "search for forms and paths on the learned potential PET-MAD (151 atoms): 3,712 s on 16 vCPUs (Intel Xeon).", "r²SCAN relaxations of forms, paths and saddles in the DFT code, 37 runs (150 to 151 atoms): 154 to 3,352 s each on 16 vCPUs (AMD EPYC, Intel Xeon).", "r²SCAN single point, with a search for lower electronic states, in the DFT code, 12 runs (108 to 151 atoms): 33 to 73 s each on one H100.", "PBEsol stresses of the perfect crystal, for its lattice, in the DFT code (1 atoms): 6 s on 16 vCPUs (AMD EPYC).", "PBEsol single point, with a search for lower electronic states, in the DFT code, 4 runs (150 to 151 atoms): 27 to 41 s each on one H100.", "RPBE stresses of the perfect crystal, for its lattice, in the DFT code (1 atoms): 5 s on 16 vCPUs (AMD EPYC).", "RPBE single point, with a search for lower electronic states, in the DFT code, 4 runs (150 to 151 atoms): 26 to 33 s each on one H100.", "r²SCAN single point, with a search for lower electronic states, in the DFT code, 3 runs (151 atoms): 1,084 to 1,418 s each on 16 vCPUs (AMD EPYC, Intel Xeon).", "PBEsol single point, with a search for lower electronic states, in the DFT code (151 atoms): 463 s on 16 vCPUs (AMD EPYC).", "RPBE single point, with a search for lower electronic states, in the DFT code (151 atoms): 673 s on 16 vCPUs (Intel Xeon 6975P-C).", "r²SCAN single point, with a search for lower electronic states, in the DFT code, 2 runs (108 to 150 atoms): 39 to 61 s each on one H200.", "PBEsol single point, with a search for lower electronic states, in the DFT code (150 atoms): 33 s on one H200.", "RPBE single point, with a search for lower electronic states, in the DFT code (150 atoms): 27 s on one H200.", "r²SCAN relaxations of forms, paths and saddles in the DFT code, 5 runs (108 to 109 atoms): 263 to 1,301 s each on 8 vCPUs (AMD EPYC, Intel Xeon).", "PBEsol single point, with a search for lower electronic states, in the DFT code, 4 runs (108 to 109 atoms): 139 to 710 s each on 8 vCPUs (AMD EPYC, Intel Xeon).", "RPBE single point, with a search for lower electronic states, in the DFT code, 4 runs (108 to 109 atoms): 259 to 417 s each on 8 vCPUs (AMD EPYC, Intel Xeon)."]}